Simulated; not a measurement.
{"formula": "Mg5Ag2In4", "space_group": "Pbam", "property": "Bader charges", "method": {"name": "r²SCAN, with Bader's analysis of the density", "program": "our DFT code", "known_error": "In our tests on over 100 crystals, our DFT code's and VASP's mean charges of an element differed by 0.01 e in the median, and by about 0.3 e at most, in perchlorates, where our DFT code's match a calculation with all the electrons."}, "notes": ["Sites are numbered by element in the order of the structure's list, and are given only where an element's atoms differ by 0.05 e or more.", "A Bader charge is not an oxidation state: in a salt it's usually smaller, and in an alloy it also counts how the atoms share the space.", "Our own script averages the atoms' charges, and gives any maximum of the density on a bond between two like atoms of a non-metal or metalloid to those atoms.", "Electrons between the atoms, as in an electride, count as an atom's unless the density has a maximum there."], "values": {"mean_charges_e": {"Mg": 1.51, "Ag": -1.57, "In": -1.1}, "charges_of_unlike_sites_e": {"Mg1": 1.48, "Mg2": 1.5, "Mg3": 1.53, "In1": -0.91, "In2": -1.29}, "mean_basin_volumes_Å3": {"Mg": 7.3, "Ag": 30.3, "In": 34.2}}, "structure": {"cell": {"a": 7.85, "b": 17.66, "c": 3.372}, "sites": [["Mg", "2a", 0, 0, 0], ["Mg", "4g", 0.1299, 0.4247, 0], ["Mg", "4g", 0.2353, 0.2177, 0], ["Ag", "4h", 0.0255, 0.3058, 0.5], ["In", "4h", 0.083, 0.8513, 0.5], ["In", "4h", 0.2063, 0.5669, 0.5]], "relaxed_in": "r²SCAN", "starting_structure": "a guess, made by putting other elements into another crystal's structure, and relaxing or resizing it with learned potentials"}, "ground_state": {"method": "r²SCAN", "program": "our DFT code", "energy_above_hull_meV_per_atom": 6, "magnetic_order": "none"}, "run_times": {"this_property": ["Our DFT code, r²SCAN single point with Bader charges (22 atoms, 200 k-points): 15 s on 16 vCPUs (AMD EPYC)."]}}